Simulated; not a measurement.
{"series": "Adsorption of AlMe3 on NHx-ended nitrides, beyond DFT", "what_changes": "the nitride", "about": "These values are gathered from the members' own records, and the series may have further members that aren't given here. A pair of members is compared in the methods that have both. The methods disagree on it if two put it in opposite orders, each by more than any stated margin, and it's otherwise too close to tell if one is within that margin. Signs are counted likewise. A percentage is null where the mean size is within the margin. Agreement between methods doesn't show that they're right.", "quantities": [{"quantity": "adsorption energy, in eV", "methods_and_checks": ["Plane-wave PAW DFT, with one adsorbate in a periodic slab's cell. A learned potential proposed the poses, r²SCAN+rVV10 relaxed the best, and the other functionals took its lowest structure, which they relaxed again on metals and left as it was elsewhere, so another form may be lower in them. Each value is for the lowest structure found in which the adsorbate stays whole, counted from the clean slab and the free adsorbate, and is negative for binding. A member that reacted in every start, or in effect in its lowest structure, is missing. Reactions weren't searched for and no barrier was calculated, so a member with no remark on a lower product may be only metastable too. Members can also differ in their cell, as each one's coverage shows, and unlike surfaces in their slab's thickness and in how fully they're ended. The methods beyond DFT are single points on r²SCAN+rVV10's structures. The RPA takes the whole slab and PBEsol's orbitals, and rSE adds renormalised single excitations. A CCSD(T)-corrected value is RPA+rSE's on the slab, or failing that r²SCAN+rVV10's, plus CCSD(T)'s difference from it on a capped cluster."], "members": [{"member": "AlN(0001), with NH₂ on three in four of the top Al atoms and NH₃ on the rest", "note": "1.0 per nm²; Al bonded to the surface's N at 2.09 Å; counted from the monomer, though its vapour can be largely dimers; in r²SCAN+rVV10 its class is unchecked against measurements; in RPA+rSE its class is unchecked against measurements", "RPA+rSE": -1.06, "RPA": -0.89, "r²SCAN+rVV10": -1.17, "rev-vdW-DF2": -0.94, "RPBE-D3": -1.02, "HSE06-D3": -1.2, "ωB97M-V": -1.17}, {"member": "β-Si₃N₄(0001) with 6.0 NH₂ and 6.0 NH per nm²", "note": "0.7 per nm²; Al bonded to the surface's N at 2.03 Å; counted from the monomer, though its vapour can be largely dimers; in r²SCAN+rVV10 its class is unchecked against measurements; in CCSD(T) its class is unchecked against measurements", "CCSD(T)-corrected": -1.39, "RPA+rSE": -1.4, "RPA": -1.27, "r²SCAN+rVV10": -1.48, "rev-vdW-DF2": -1.29, "RPBE-D3": -1.37, "HSE06-D3": -1.56, "ωB97M-V": -1.45}, {"member": "TiN(111), with a full layer of NH in the places of the next N", "note": "1.1 per nm²; Al bonded to the surface's N at 2.04 Å; counted from the monomer, though its vapour can be largely dimers; in r²SCAN+rVV10 its class is unchecked against measurements; in RPA its class is unchecked against measurements", "RPA": -0.74, "r²SCAN+rVV10": -1.0, "rev-vdW-DF2": -0.8, "vdW-DF2": -0.47}, {"member": "GaN(0001), with NH₂ on three in four of the top Ga atoms and NH₃ on the rest", "note": "1.0 per nm²; Al bonded to the surface's N at 2.09 Å; counted from the monomer, though its vapour can be largely dimers; in r²SCAN+rVV10 its class is unchecked against measurements; in RPA+rSE its class is unchecked against measurements", "RPA+rSE": -1.04, "RPA": -0.88, "r²SCAN+rVV10": -1.15, "rev-vdW-DF2": -0.91, "RPBE-D3": -0.99, "HSE06-D3": -1.17, "ωB97M-V": -1.13}, {"member": "θ-TaN(0001), with a full layer of NH in the places of the next N", "note": "1.1 per nm²; Al bonded to the surface's N at 2.05 Å; counted from the monomer, though its vapour can be largely dimers; in r²SCAN+rVV10 its class is unchecked against measurements; in RPA its class is unchecked against measurements", "RPA": -0.63, "r²SCAN+rVV10": -0.9, "rev-vdW-DF2": -0.67, "vdW-DF2": -0.37}], "agreement": {"margin": 0.05, "all methods": {"on_each_member's_sign": {"agree": 5, "disagree": 0}, "on_each_pair's_order": {"agree": 9, "disagree": 0, "too_close_to_tell": 1}}, "r²SCAN+rVV10 against RPA": {"on_each_member's_sign": {"agree": 5, "disagree": 0}, "on_each_pair's_order": {"agree": 9, "disagree": 0, "too_close_to_tell": 1}, "mean_difference": -0.258, "mean_absolute_difference_as_percent_of_the_mean_size": 29.3, "mean_absolute_difference_in_changes_between_members_as_percent_of_their_mean_size": 10.5}, "rev-vdW-DF2 against RPA": {"on_each_member's_sign": {"agree": 5, "disagree": 0}, "on_each_pair's_order": {"agree": 9, "disagree": 0, "too_close_to_tell": 1}, "mean_difference": -0.04, "mean_absolute_difference_as_percent_of_the_mean_size": 4.5, "mean_absolute_difference_in_changes_between_members_as_percent_of_their_mean_size": 7.0}, "RPA+rSE against RPA": {"on_each_member's_sign": {"agree": 3, "disagree": 0}, "on_each_pair's_order": {"agree": 2, "disagree": 0, "too_close_to_tell": 1}, "mean_difference": -0.153, "mean_absolute_difference_as_percent_of_the_mean_size": 15.1, "mean_absolute_difference_in_changes_between_members_as_percent_of_their_mean_size": 10.3}, "RPBE-D3 against RPA": {"on_each_member's_sign": {"agree": 3, "disagree": 0}, "on_each_pair's_order": {"agree": 2, "disagree": 0, "too_close_to_tell": 1}, "mean_difference": -0.113, "mean_absolute_difference_as_percent_of_the_mean_size": 11.2, "mean_absolute_difference_in_changes_between_members_as_percent_of_their_mean_size": 7.7}, "HSE06-D3 against RPA": {"on_each_member's_sign": {"agree": 3, "disagree": 0}, "on_each_pair's_order": {"agree": 2, "disagree": 0, "too_close_to_tell": 1}, "mean_difference": -0.297, "mean_absolute_difference_as_percent_of_the_mean_size": 29.3, "mean_absolute_difference_in_changes_between_members_as_percent_of_their_mean_size": 5.1}, "ωB97M-V against RPA": {"on_each_member's_sign": {"agree": 3, "disagree": 0}, "on_each_pair's_order": {"agree": 2, "disagree": 0, "too_close_to_tell": 1}, "mean_difference": -0.237, "mean_absolute_difference_as_percent_of_the_mean_size": 23.4, "mean_absolute_difference_in_changes_between_members_as_percent_of_their_mean_size": 25.6}, "vdW-DF2 against RPA": {"on_each_member's_sign": {"agree": 2, "disagree": 0}, "on_each_pair's_order": {"agree": 1, "disagree": 0}, "mean_difference": 0.265, "mean_absolute_difference_as_percent_of_the_mean_size": 38.7, "mean_absolute_difference_in_changes_between_members_as_percent_of_their_mean_size": 9.1}}}]}